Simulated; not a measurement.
{"material": "R-3m RbHoO₂(0001) on I4/m Ba₂CaWO₆(101)", "family": "junctions of semiconductors and insulators", "design": {"substrate": "Ba2CaWO6", "film": "RbHoO2", "fit": 1}, "method": "One abrupt interface between two stoichiometric slabs in vacuum, at 0 K, with the film strained to the substrate. Indices are on the axes of each space group's standard setting. Each crystal was relaxed beforehand in r²SCAN+rVV10 in VASP. The learned potential PET-MAD ranked its faces and endings, and with D3 chose the arrangement, and but for magnetic metals and some other magnets set the film's thinning and inner displacements and each slab's far face, which DFT holds as they are. r²SCAN+rVV10 in our DFT code (PAW, 480 eV, dipole correction) relaxed up to 6 Å on each side of the interface, and the same atoms of each slab alone, for up to three pairs of endings. The values are those of the pair with the highest work of separation less the cost of its two cuts, which is the potential's less what the bare slabs gain in DFT. Band edges are those of the unstrained bulk crystals in HSE06, plus any spin–orbit shift from r²SCAN in VASP, lined up by the atoms' potentials in each slab's middle, and followed to the interface along any field there.", "check_against_measurements": {"summary": "The valence offsets were compared with published measurements on 103 pairs, whatever face was measured, and the conduction offsets on 40, many of them derived from measured gaps. They were 0.91 and 0.93 eV off (root mean square). Half of the valence offsets were within 0.38 eV, but 19 missed by over 1 eV, and the worst by 3.9 eV. Sorted afterwards, those with a face that is said to be made neutral by a partly filled plane, or with a warning of a field, did no better than predicting no change, and those with a gap of over 6 eV were about 1.2 eV off. The work and the dipole are unchecked. About a fifth of the library was added after this comparison: most of its magnets, ordered alloys and semimetals, every crystal of over 24 atoms, and those with Pr, Nd or a noble gas.", "properties": {"valence offset": {"bar": "missed, with a mean error in a change of 0.92 eV, against a bar of 0.35 and 1.76 for predicting no change", "least_change_taken_as_resolved": "0.95 eV"}, "conduction offset": {"bar": "missed, with a mean error in a change of 0.70 eV, against a bar of 0.35 and 1.42 for predicting no change", "least_change_taken_as_resolved": "0.95 eV"}}}, "known_limit": "Where our DFT code holds a lanthanide's 4f shell in the core, it uses pslibrary's PAW files with an added f projector. That projector was set by agreement with VASP, so a repeat in VASP isn't wholly independent. Our DFT code often warns that a k-mesh, which is shifted off Γ, lacks the crystal's symmetry. For 107 bulk crystals with that warning, the HSE06 gaps were within 0.1 eV of VASP's. Its effect on the slabs is untested.", "warnings": ["Ba₂CaWO₆'s bare levels, and so the dipole, are those of its partly filled plane, and may be far from a real surface's.", "The 4f electrons of Ho are held in the core, as for a trivalent atom, by pslibrary's PAW files with an added f projector that was set by agreement with VASP.", "Nothing tests whether the two crystals would react, or whether this interface could be grown. Other faces, endings or oxygen contents can give very different values."], "caution": "Some of these results are doubtful; see the notes after them.", "substrate": {"formula": "Ba2CaWO6", "space_group": "I4/m", "lattice_lengths_A": [5.925, 5.925, 8.382], "face": "(101)", "cells_in_the_ending": 2, "outer_planes_before_relaxing": "Ca, Ba₂O₆ at 1.3 Å, W₂ at 2.4 Å", "hse06_gap_eV": 4.25, "r2scan_rvv10_gap_without_spin_orbit_coupling_eV": 3.27, "spin_orbit_coupling_included": true, "bare_ionisation_energy_eV": 4.24, "bare_electron_affinity_eV": -0.0}, "film": {"formula": "RbHoO2", "space_group": "R-3m", "lattice_lengths_A": [3.446, 3.446, 19.424], "face": "(0001)", "cells_in_the_ending": 2, "outer_planes_before_relaxing": "Rb, O₂ at 2.1 Å", "note": "The lattice lengths are the unstrained crystal's, and the bare levels the strained film's.", "hse06_gap_eV": 5.06, "r2scan_rvv10_gap_without_spin_orbit_coupling_eV": 4.07, "spin_orbit_coupling_included": true, "bare_ionisation_energy_eV": 2.16, "bare_electron_affinity_eV": -2.9}, "fit": "6 cells of RbHoO₂(0001) on 2 of Ba₂CaWO₆(101), with [1-100] along [1-1-1], in 60.8 Å² and 152 atoms; the film is strained by −0.7% and −0.7% in the plane and +0.4% along its normal", "values": {"valence_offset_eV": 0.02, "conduction_offset_eV": 0.84, "work_of_separation_J_per_m2": 1.12, "shortest_distance_across_A": 2.55, "interface_dipole_eV": -2.06, "alignment": "between types I and II, as the two valence edges are nearly level"}, "standard_errors": {}, "definitions": {"valence_offset_eV": "The film's valence edge less the substrate's.", "conduction_offset_eV": "The film's conduction edge less the substrate's.", "work_of_separation_J_per_m2": "The energy to part the interface into two relaxed slabs, with the film still strained.", "shortest_distance_across_A": "The shortest distance between an atom of the substrate and one of the film.", "interface_dipole_eV": "How far joining raises the film's levels against the substrate's, from where a common vacuum level puts them."}, "search": ["the learned potential PET-MAD, with D3's dispersion, relaxed 32 placings, and has a work of separation of 1.07 J/m² for this one", "Ba₂CaWO₆(101) is made neutral by a partly filled outer plane, and ends, before relaxing and in 2 cells of its face, in Ca, Ba₂O₆ at 1.3 Å, W₂ at 2.4 Å", "RbHoO₂(0001) is made neutral by a partly filled outer plane, and ends, before relaxing and in 2 cells of its face, in Rb, O₂ at 2.1 Å", "the potential has no spin, and was given Y in place of Ho"], "other_endings": [], "bonding": "shortest distance across 2.55 Å (O–Ca, the film's atom first); contacts within 1.17 times their covalent radii and 0.7 Å of both atoms' shortest: O–Ca 4.9 per nm² at 2.55–2.61 Å, Rb–O 14.8 per nm² at 2.68–2.75 Å, Rb–W 3.3 per nm² at 3.24–3.26 Å", "structure": {"cell_A": [[2.962, 5.132, 0.0], [-8.887, 5.132, 0.0], [0.0, 0.0, 53.76]], "symbols": "Ca Ba Ba O O O O O O W W O O O O O O Ba Ba Ca Ca Ba Ba O O O O O O W W O O O O O O Ba Ba Ca Ca Ba Ba O O O O O O W W O O O O O O Ba Ba Ca Ca Ba Ba O O O O O O W W O O O O O O Ba Ba Ca Rb O O Ho Ho O O Rb Rb O O Ho Ho O O Rb Rb O O Ho Ho O O Rb Rb O O Ho Ho O O Rb Rb O O Ho Ho O O Rb Rb O O Ho Ho O O Rb Rb O O Ho Ho O O Rb Rb O O Ho Ho O O Rb Rb O O Ho Ho O O Rb", "substrate_atoms": 80, "positions_from_the_learned_potential_A": [[-2.92, 1.75, 7.41], [-3.12, 5.25, 8.68], [-8.71, 5.05, 8.56], [-1.65, 7.59, 8.46], [1.18, 2.42, 8.5], [0.35, 5.07, 8.45], [-5.77, 4.98, 8.57], [-4.4, 7.85, 8.63], [-1.5, 3.02, 8.34], [-5.93, 3.43, 9.56], [0.03, 3.43, 9.5], [-4.45, 4.07, 10.7], [1.44, 4.05, 10.65], [-3.02, 6.99, 10.75], [-0.24, 1.87, 10.62], [-7.19, 4.33, 10.75], [-1.27, 4.37, 10.65], [-0.03, 6.85, 10.89], [-5.9, 6.84, 10.72], [-2.95, 5.13, 12.04], [-0.01, 0.01, 12.02], [-5.92, 3.43, 13.22], [0.0, 3.43, 13.22], [-4.61, 6.04, 13.29], [1.32, 6.04, 13.29], [-2.96, 3.28, 13.33], [-5.92, 8.42, 13.33], [-7.32, 6.09, 13.36], [-1.4, 6.09, 13.36], [-5.92, 6.85, 14.43], [-2.96, 1.71, 14.43], [-4.53, 7.61, 15.51], [-1.57, 2.48, 15.51], [-5.92, 5.28, 15.54], [0.0, 5.28, 15.54], [-7.24, 7.65, 15.57], [-4.28, 2.52, 15.57], [-2.96, 5.14, 15.64], [0.0, 0.0, 15.64], [-5.92, 3.42, 16.85], [0.0, 3.42, 16.85], [-5.92, 6.85, 18.06], [-2.96, 1.71, 18.06], [-4.61, 9.46, 18.13], [-1.64, 4.33, 18.13], [-2.96, 6.7, 18.16], [0.0, 1.57, 18.16], [1.57, 4.37, 18.19], [-4.36, 4.37, 18.19], [0.0, 0.0, 19.27], [-2.96, 5.13, 19.27], [-7.49, 5.9, 20.35], [-1.57, 5.9, 20.35], [-5.92, 8.7, 20.38], [-2.96, 3.57, 20.38], [-1.32, 0.81, 20.41], [-4.28, 5.94, 20.41], [-5.92, 3.42, 20.48], [0.0, 3.42, 20.48], [-5.92, 6.84, 21.65], [-0.0, 6.84, 21.65], [2.95, 5.14, 22.98], [-2.96, 5.12, 22.97], [1.35, 2.7, 22.96], [-4.51, 2.63, 23.08], [-5.89, 4.98, 23.05], [-0.14, 5.02, 23.0], [-1.42, 2.63, 23.05], [-4.27, 7.69, 23.04], [-0.03, 3.45, 24.14], [-2.94, 8.52, 24.19], [1.32, 4.33, 25.12], [-4.56, 4.23, 25.34], [0.1, 1.86, 25.14], [-2.93, 6.93, 25.31], [-1.41, 4.18, 25.33], [-4.36, 9.3, 25.13], [-5.94, 6.81, 25.0], [-2.95, 1.71, 25.1], [-2.95, 5.1, 27.14], [-3.05, 5.02, 46.35], [-3.95, 3.47, 44.4], [-1.05, 5.08, 44.5], [-2.0, 6.86, 43.4], [-2.01, 3.42, 43.25], [-2.98, 5.17, 42.12], [-0.05, 6.82, 42.17], [-1.02, 5.14, 40.06], [-3.98, 3.43, 40.06], [-2.0, 3.43, 37.96], [-2.0, 6.85, 37.96], [-0.03, 6.85, 36.81], [-2.99, 5.14, 36.81], [-1.02, 5.14, 35.67], [-3.98, 3.43, 35.67], [-2.0, 6.85, 33.56], [-2.0, 3.43, 33.56], [-3.01, 5.1, 31.42], [-0.07, 6.88, 31.41], [-3.96, 3.41, 30.2], [-1.02, 5.14, 30.26], [-2.07, 6.7, 28.98], [-2.06, 3.53, 28.96], [-3.17, 8.59, 27.42], [-6.02, 6.73, 46.35], [-6.92, 5.19, 44.4], [-4.01, 6.79, 44.5], [-4.96, 8.57, 43.4], [-4.97, 5.13, 43.25], [-5.94, 6.88, 42.12], [-3.01, 8.53, 42.17], [-3.98, 6.85, 40.06], [-6.94, 5.14, 40.06], [-4.97, 5.14, 37.96], [-4.97, 8.56, 37.96], [-2.99, 8.56, 36.81], [-5.95, 6.85, 36.81], [-3.98, 6.85, 35.67], [-6.94, 5.14, 35.67], [-4.97, 8.56, 33.56], [-4.97, 5.14, 33.56], [-5.91, 6.8, 31.53], [-5.89, 3.41, 31.4], [-6.95, 5.15, 30.35], [-3.99, 6.82, 30.27], [-5.01, 8.6, 29.31], [-4.81, 5.16, 28.98], [-0.03, 0.03, 27.15], [-0.09, 3.31, 46.35], [-0.99, 1.76, 44.4], [1.91, 3.37, 44.5], [0.96, 5.15, 43.4], [0.95, 1.71, 43.25], [-0.02, 3.46, 42.12], [2.91, 5.11, 42.17], [1.95, 3.43, 40.06], [-1.02, 1.72, 40.06], [0.96, 1.72, 37.96], [0.96, 5.14, 37.96], [2.93, 5.14, 36.81], [-0.03, 3.43, 36.81], [1.95, 3.43, 35.67], [-1.02, 1.72, 35.67], [0.96, 5.14, 33.56], [0.96, 1.72, 33.56], [-0.09, 3.44, 31.5], [-0.02, 0.03, 31.55], [-1.03, 1.7, 30.32], [1.95, 3.42, 30.4], [1.01, 5.12, 29.27], [0.95, 1.69, 29.31], [0.17, 3.37, 27.4]], "relaxed_positions_A": [[-2.92, 1.75, 7.41], [-3.12, 5.25, 8.68], [-8.71, 5.05, 8.56], [-1.65, 7.59, 8.46], [1.18, 2.42, 8.5], [0.35, 5.07, 8.45], [-5.77, 4.98, 8.57], [-4.4, 7.85, 8.63], [-1.5, 3.02, 8.34], [-5.93, 3.43, 9.56], [0.03, 3.43, 9.5], [-4.45, 4.07, 10.7], [1.44, 4.05, 10.65], [-3.02, 6.99, 10.75], [-0.24, 1.87, 10.62], [-7.19, 4.33, 10.75], [-1.27, 4.37, 10.65], [-0.03, 6.85, 10.89], [-5.9, 6.84, 10.72], [-2.95, 5.13, 12.04], [-0.01, 0.01, 12.02], [-5.92, 3.43, 13.22], [0.0, 3.43, 13.22], [-4.61, 6.04, 13.29], [1.32, 6.04, 13.29], [-2.96, 3.28, 13.33], [-5.92, 8.42, 13.33], [-7.32, 6.09, 13.36], [-1.4, 6.09, 13.36], [-5.92, 6.85, 14.43], [-2.96, 1.71, 14.43], [-4.53, 7.61, 15.51], [-1.57, 2.48, 15.51], [-5.92, 5.28, 15.54], [0.0, 5.28, 15.54], [-7.24, 7.65, 15.57], [-4.28, 2.52, 15.57], [-2.96, 5.14, 15.64], [0.0, 0.0, 15.64], [-5.92, 3.42, 16.85], [0.0, 3.42, 16.85], [-5.92, 6.85, 18.06], [-2.96, 1.71, 18.06], [-4.61, 9.46, 18.13], [-1.64, 4.33, 18.13], [-2.96, 6.7, 18.16], [0.0, 1.57, 18.16], [1.57, 4.37, 18.19], [-4.36, 4.37, 18.19], [0.0, 0.0, 19.27], [-2.96, 5.13, 19.27], [-7.49, 5.9, 20.35], [-1.57, 5.9, 20.35], [-5.92, 8.7, 20.38], [-2.96, 3.57, 20.38], [-1.32, 0.81, 20.41], [-4.28, 5.94, 20.41], [-5.92, 3.42, 20.48], [0.0, 3.42, 20.48], [-5.92, 6.84, 21.66], [-0.01, 6.85, 21.65], [2.95, 5.14, 22.98], [-2.97, 5.13, 22.99], [1.36, 2.72, 22.95], [-4.51, 2.66, 23.06], [-5.92, 4.99, 23.05], [-0.16, 5.01, 22.98], [-1.41, 2.61, 23.05], [-4.26, 7.67, 23.03], [-0.03, 3.45, 24.13], [-2.94, 8.53, 24.18], [1.3, 4.36, 25.11], [-4.58, 4.25, 25.32], [0.14, 1.86, 25.14], [-2.89, 6.94, 25.3], [-1.42, 4.15, 25.32], [-4.4, 9.26, 25.13], [-5.94, 6.84, 25.03], [-2.96, 1.71, 25.09], [-2.94, 5.1, 27.19], [-3.05, 5.01, 46.31], [-3.95, 3.46, 44.37], [-1.04, 5.06, 44.47], [-1.99, 6.85, 43.36], [-2.0, 3.4, 43.22], [-2.97, 5.15, 42.08], [-0.04, 6.8, 42.13], [-1.01, 5.12, 40.03], [-3.97, 3.41, 40.03], [-2.0, 3.41, 37.93], [-2.0, 6.83, 37.93], [-0.02, 6.83, 36.78], [-2.98, 5.12, 36.78], [-1.01, 5.12, 35.63], [-3.97, 3.41, 35.63], [-2.0, 6.83, 33.53], [-2.0, 3.41, 33.53], [-3.0, 5.09, 31.41], [-0.05, 6.86, 31.38], [-3.95, 3.41, 30.21], [-1.01, 5.13, 30.26], [-2.07, 6.7, 29.01], [-2.05, 3.53, 28.99], [-3.14, 8.59, 27.41], [-6.01, 6.72, 46.31], [-6.91, 5.17, 44.37], [-4.01, 6.77, 44.47], [-4.95, 8.56, 43.36], [-4.96, 5.11, 43.22], [-5.93, 6.86, 42.08], [-3.0, 8.52, 42.13], [-3.97, 6.83, 40.03], [-6.93, 5.12, 40.03], [-4.96, 5.12, 37.93], [-4.96, 8.54, 37.93], [-2.98, 8.54, 36.78], [-5.95, 6.83, 36.78], [-3.97, 6.83, 35.63], [-6.93, 5.12, 35.63], [-4.96, 8.54, 33.53], [-4.96, 5.12, 33.53], [-5.91, 6.8, 31.47], [-5.89, 3.4, 31.37], [-6.94, 5.14, 30.32], [-3.98, 6.82, 30.27], [-5.0, 8.58, 29.29], [-4.81, 5.14, 29.01], [-0.03, 0.03, 27.15], [-0.08, 3.3, 46.31], [-0.98, 1.75, 44.37], [1.92, 3.35, 44.47], [0.97, 5.14, 43.36], [0.96, 1.69, 43.22], [-0.01, 3.44, 42.08], [2.92, 5.09, 42.13], [1.95, 3.41, 40.03], [-1.01, 1.7, 40.03], [0.97, 1.7, 37.93], [0.97, 5.12, 37.93], [2.94, 5.12, 36.78], [-0.02, 3.41, 36.78], [1.95, 3.41, 35.63], [-1.01, 1.7, 35.63], [0.97, 5.12, 33.53], [0.97, 1.7, 33.53], [-0.07, 3.42, 31.45], [-0.0, 0.03, 31.49], [-1.02, 1.69, 30.3], [1.96, 3.4, 30.36], [1.01, 5.11, 29.26], [0.97, 1.69, 29.28], [0.16, 3.38, 27.39]], "largest_force_eV_per_A": 0.015}, "notes_on_the_results": {"warnings": ["Alone, the slab of RbHoO₂ has states deep in its gap, as a face that isn't fully reconstructed does. Its bare levels, the dipole and the work may therefore be far from a real surface's.", "The joined cell has rearranged, moving an atom of Rb in RbHoO₂ by 3.5 Å, and another search could end elsewhere.", "Alone, the slab of RbHoO₂ has rearranged, moving an atom of Rb by 3.4 Å, much as in the joined cell. Its bare levels are that slab's, and the work is measured against it."]}, "run_times": ["structure search with the learned potential PET-MAD and D3 (152 atoms): 468 s on 16 vCPUs (AMD EPYC).", "r²SCAN+rVV10 potentials and edges of a bulk crystal in our DFT code, 2 runs (4 to 10 atoms): 5 to 16 s each on 16 vCPUs (AMD EPYC, Intel Xeon).", "HSE06 band edges of a bulk crystal in our DFT code (10 atoms): 11 s on 16 vCPUs (AMD EPYC).", "HSE06 band edges of a bulk crystal in our DFT code (4 atoms): 18 s on 16 vCPUs (AMD EPYC).", "r²SCAN+rVV10 relaxation of a slab in our DFT code, 3 runs (72 to 152 atoms): 67 to 588 s each on 16 vCPUs (AMD EPYC, Intel Xeon).", "r²SCAN+rVV10 single point of a slab in our DFT code, 3 runs (72 to 152 atoms): 30 to 122 s each on 16 vCPUs (AMD EPYC, Intel Xeon)."]}